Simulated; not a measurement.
{"formula": "KAlPH", "space_group": "P6_3mc", "property": "band gap", "method": {"name": "HSE06, without phonons or spin–orbit coupling, but for the values that name the coupling", "program": "dft", "known_error": "In our tests on 150 semiconductors to which it gave 1 to 4 eV, HSE06 missed the measured gap by 0.3 eV on average, and was up to about 1 eV too narrow in ionic ones."}, "structure": {"cell": {"a": 3.94, "c": 12.064}, "sites": [["K", "2b", "1/3", "2/3", 0], ["Al", "2a", 0, 0, 0.2409], ["P", "2b", "1/3", "2/3", 0.3012], ["H", "2a", 0, 0, 0.1032]], "relaxed_in": "r²SCAN", "starting_structure": "a guess, made by putting other elements into another crystal's structure, and relaxing or resizing it with learned potentials"}, "values": {"band_gap_eV": 3.11, "gap_type": "indirect", "valence_top_at": "Γ", "conduction_bottom_at": "M", "least_direct_gap_eV": 3.68, "least_direct_gap_at": "M", "band_gap_with_spin_orbit_eV": 3.09}, "ground_state": {"method": "r²SCAN", "program": "dft", "energy_above_hull_meV_per_atom": 0, "band_gap_eV": 2.67, "magnetic_order": "none"}, "notes_on_the_results": {"notes": ["The gap with spin–orbit coupling is HSE06's, less the 0.02 eV that the coupling takes from the gap in r²SCAN on this structure."]}, "run_times": {"this_property": ["HSE06 single point (8 atoms, 72 k-points): 10 s on 16 vCPUs (Intel Xeon).", "r²SCAN+SOC single point with band energies (8 atoms, 72 k-points, with a search for the band edges over many further k-points): 16 s on 16 vCPUs (Intel Xeon).", "Together these used 6.9 vCPU-minutes.", "Of these, the runs added for a study of the band edges with spin–orbit coupling (methods run: r²SCAN+SOC) used 4.3 vCPU-minutes.", "A calculation may also rest on runs that weren't added for it."]}}